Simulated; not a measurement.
{"property": "local vibrational modes of a defect", "host": "polar orthorhombic HfO₂", "formula": "HfO2", "defect": "N on a site of O paired with Sc on a site of Hf", "symbol": "N_O–Sc_Hf", "charge": "+1", "space_group_of_the_host": "Pca2_1", "series": ["Local modes of N on a site of O paired with another defect, in polar orthorhombic HfO₂", "Local modes of N_O–Sc_Hf in polar orthorhombic HfO₂, by charge", "Local modes of N_O–Sc_Hf(+1) across hosts"], "method": "Every value is calculated by DFT, and not measured, in the plane-wave PAW program VASP 6.6.1, and is in the meta-GGA r²SCAN unless it's under another method's name. The cell has 96 sites, on the lattice of r²SCAN in our DFT code, with one mean-value k-point, a cutoff of 500 eV and the PAW files Hf_sv_GW, N_GW_new, O_GW_new and Sc_sv_GW. Its charge has a uniform background, and its forces no correction for that. Each run began with a rough one in PBEsol, from neutral atoms, whose mismatch in charge can set off a BRMIX warning there. The form and spin that it starts from were the lowest at this charge in HSE06, in a search of many sites, shapes and spins in our DFT code, on an earlier build, in which this charge is stable for some Fermi levels. That leaves out states whose carrier spreads into the host's bands. Such a search misses a lower form in about 4% of cases. r²SCAN relaxed that start, and moved the light atom (N#1) by ±0.02 Å along three axes. The other force constants began as the perfect supercell's in r²SCAN, with guessed springs for new bonds. Those that a local mode needs were then calculated, by further moves along it, until at least 95% of it lay along calculated moves. That analysis is by our own code. To compare methods, the screened hybrid HSE06 and the GGAs PBEsol and RPBE were each set to relax the defect in that cell, and to move it there along the highest of those modes, up to three (only the highest of a degenerate set), allowing for a small change in their shape. All keep that one lattice. Each method's own would change its values. There is no dispersion term, spin–orbit coupling, temperature or zero-point expansion of the lattice.", "lab_check": "For modes of heavier atoms, r²SCAN passed a check against 45 measured lines in semiconductors, with none in an oxide. It found no mode for one. Its harmonic values of the rest were 2.0% off on average and 9% at worst, and its changes between defects in one host were 8% off, with the right sign in 269 of the 270 that were over 3%. HSE06 was about 2% off, and PBEsol and RPBE 3 to 4% too low. Over both H and heavier atoms, 45 isotope shifts were 4.6% off. Most of the measured lines were read in abstracts, reviews and tables, and no mode in a gap of the host's bands was among them.", "known_error": "In 95 defects in oxides, nitrides and other crystals with wide gaps, a cell of about twice this size changed local modes by 0.5% on average and 2.6% at most, but for one that relaxed otherwise. A 2×2×2 k-mesh changed those of about 120 defects by 0.2% on average and 3% at most. Harder PAW files at 950 eV changed 115 defects' modes by 0.5% on average and 7% at most. Moving every atom changed three defects' by at most 0.2%. A mode near a band's edge can count as local in one cell and not in another, and one can be missed if it's weakly localised, above all in a gap, or if it lies mostly on a displaced neighbour. Under 1,000 cm⁻¹ HSE06's values, which come from its forces, are now and then rough. ", "definitions": "A local mode here lies outside the perfect crystal's phonon bands (over 1% above their top, or in a gap and 2.5% clear of them), and has at least 30% of its kinetic energy on the light atoms and their neighbours. The defect's other atoms may have modes of their own, which are given apart, and only where they were calculated and lie over 2% above the bands. The point group is that of the atoms within about 3 Å of the defect, to 0.05 Å. Modes that it makes degenerate are given as one, at their mean, since the cell's shape and its k-points can split them, and can lower the point group too. Wavenumbers are harmonic unless they're called anharmonic, and are for each element's commonest isotope. Whether a mode shows in infrared absorption or Raman scattering isn't calculated. A light atom's force constants and own wavenumbers are with every other atom held, along its three principal axes, and aren't lines of a spectrum. Its quartiles are those of the wavenumbers among which its kinetic energy along that axis is shared once all atoms move. Inside the host's bands these are rough, since they rest mostly on the perfect crystal's force constants, and are no sharp lines. A small v is a vacancy.", "notes": ["In the search this charge was stable over less than 0.15 eV of Fermi levels in HSE06, so it may not occur in equilibrium."], "structure_in_r²SCAN": {"shape": "One Sc lies 0.33 Å from a 7-fold site of Hf, with 6 O at 1.99 to 2.27 Å and 1 N at 2.08 Å. One N lies 0.95 Å from a 3-fold site of O, with 1 O at 1.41 Å, 1 Sc at 2.08 Å and 1 Hf at 2.19 Å. Those two atoms are 2.08 Å apart.", "point_group": "C1", "atoms_Å": {"N#1": "0.000 0.000 0.000", "O#2": "1.366 -0.314 0.121", "Sc#3": "-0.074 -1.782 1.072", "Hf#4": "-0.287 1.241 -1.783"}, "largest_force_left_eV/Å": 0.007}, "electrons_in_r²SCAN": {"net_spin_μB": 1, "moments_in_the_atoms'_spheres_μB": {"N#1": 0.58, "O#2": 0.1}, "least_gap_within_one_spin_at_the_k_point_eV": 2.05, "energies_of_other_net_spins_above_it_unrelaxed_eV": {"3 μB": 4.31}}, "top_of_the_host's_phonon_bands_in_r²SCAN": "786 cm⁻¹, from the force constants of a perfect cell of 144 sites. Those lack the long-range field of the longest longitudinal optical waves, which may lie higher, or in a gap. Without that field a gap among the optical bands can also close, and a mode in it then isn't listed.", "local_modes": [{"r²SCAN_wavenumber_cm⁻¹": 945, "degeneracy": 1, "lies": "20% above the host's phonon bands", "motion": "It mainly stretches O#2–N#1.", "shares_of_its_kinetic_energy": {"N#1": 0.54, "O#2": 0.45}, "moves_for_a_longest_of_1": {"N#1": "-0.94 0.29 -0.20", "O#2": "0.84 -0.12 0.11"}, "changes_of_bonds_with_those_moves": {"N#1–O#2": 1.84, "N#1–Sc#3": 0.33, "N#1–Hf#4": -0.46}, "isotopes_in_r²SCAN": [{"change": "¹⁵N in place of ¹⁴N at N#1", "wavenumber_cm⁻¹": 928, "shift_cm⁻¹": -16.9}, {"change": "¹⁸O in place of ¹⁶O at O#2", "wavenumber_cm⁻¹": 921, "shift_cm⁻¹": -23.8}], "by_method_cm⁻¹": {"r²SCAN": 945, "HSE06": 1027, "PBEsol": 970, "RPBE": 928}, "methods'_range_as_%_of_their_mean": 10.2}], "light_atoms_in_r²SCAN": [{"atom": "N#1", "neighbours_Å": {"O#2": 1.407, "Sc#3": 2.081, "Hf#4": 2.191}, "principal_axes": [{"axis": "-0.74 0.51 -0.43", "force_constant_eV/Å²": 27.8, "own_wavenumber_cm⁻¹": 735, "quartiles_cm⁻¹": [290, 750, 940]}, {"axis": "0.67 0.54 -0.51", "force_constant_eV/Å²": 20.7, "own_wavenumber_cm⁻¹": 634, "quartiles_cm⁻¹": [410, 680, 710]}, {"axis": "0.03 0.66 0.75", "force_constant_eV/Å²": 5.79, "own_wavenumber_cm⁻¹": 335, "quartiles_cm⁻¹": [260, 310, 380]}]}], "bonds_by_method_Å": {"N#1–O#2": {"r²SCAN": 1.407, "HSE06": 1.384, "PBEsol": 1.391, "RPBE": 1.411}}, "host_crystal": {"primitive_cell_Å": ["0.0000 5.0301 0.0000", "0.0000 0.0000 5.0588", "5.2461 0.0000 0.0000"], "supercell_matrices": {"96 sites": [[0, 0, 2], [1, 2, 0], [-2, 0, 1]]}}, "run_times": ["r²SCAN relaxation, force constants and local modes, in VASP, in the small cell (96 atoms): 2,531 s on 32 vCPUs (AMD EPYC).", "HSE06 relaxation and displacements, in VASP, in the small cell (96 atoms): 12,157 s on 32 vCPUs (Intel Xeon).", "PBEsol relaxation and displacements, in VASP, in the small cell (96 atoms): 1,097 s on 32 vCPUs (Intel Xeon).", "RPBE relaxation and displacements, in VASP, in the small cell (96 atoms): 1,252 s on 32 vCPUs (Intel Xeon).", "r²SCAN single point at another spin, in VASP, in the small cell (96 atoms): 173 s on 32 vCPUs (Intel Xeon)."]}